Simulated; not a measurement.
{"material": "Fm-3m MgS(100) on I-42d CuBSe₂(110)", "family": "junctions of semiconductors and insulators", "design": {"substrate": "CuBSe2", "film": "MgS", "fit": 1}, "method": "One abrupt interface between two stoichiometric slabs in vacuum, at 0 K, with the film strained to the substrate. Indices are on the axes of each space group's standard setting. Each crystal was relaxed beforehand in r²SCAN+rVV10 in VASP. The learned potential PET-MAD ranked its faces and endings, and with D3 chose the arrangement, and but for magnetic metals and some other magnets set the film's thinning and inner displacements and each slab's far face, which DFT holds as they are. r²SCAN+rVV10 in our DFT code (PAW, 480 eV, dipole correction) relaxed up to 6 Å on each side of the interface, and the same atoms of each slab alone, for up to three pairs of endings. The values are those of the pair with the highest work of separation less the cost of its two cuts, which is the potential's less what the bare slabs gain in DFT. Band edges are those of the unstrained bulk crystals in HSE06, plus any spin–orbit shift from r²SCAN in VASP, lined up by the atoms' potentials in each slab's middle, and followed to the interface along any field there.", "check_against_measurements": {"summary": "The valence offsets were compared with published measurements on 103 pairs, whatever face was measured, and the conduction offsets on 40, many of them derived from measured gaps. They were 0.91 and 0.93 eV off (root mean square). Half of the valence offsets were within 0.38 eV, but 19 missed by over 1 eV, and the worst by 3.9 eV. Sorted afterwards, those with a face that is said to be made neutral by a partly filled plane, or with a warning of a field, did no better than predicting no change, and those with a gap of over 6 eV were about 1.2 eV off. The work and the dipole are unchecked. About a fifth of the library was added after this comparison: most of its magnets, ordered alloys and semimetals, every crystal of over 24 atoms, and those with Pr, Nd or a noble gas.", "properties": {"valence offset": {"bar": "missed, with a mean error in a change of 0.92 eV, against a bar of 0.35 and 1.76 for predicting no change", "least_change_taken_as_resolved": "0.95 eV"}, "conduction offset": {"bar": "missed, with a mean error in a change of 0.70 eV, against a bar of 0.35 and 1.42 for predicting no change", "least_change_taken_as_resolved": "0.95 eV"}}}, "known_limit": "Our DFT code often warns that a k-mesh, which is shifted off Γ, lacks the crystal's symmetry. For 107 bulk crystals with that warning, the HSE06 gaps were within 0.1 eV of VASP's. Its effect on the slabs is untested.", "warnings": ["Nothing tests how far the two crystals would react in time, or whether this interface could be grown. Other faces, endings or oxygen contents can give very different values."], "substrate": {"formula": "CuBSe2", "space_group": "I-42d", "lattice_lengths_A": [5.273, 5.273, 9.643], "face": "(110)", "cells_in_the_ending": 1, "outer_planes_before_relaxing": "CuBSe, Se at 0.3 Å, CuBSe at 2.0 Å, Se at 2.2 Å", "on_the_relaxed_bare_face": "each element's outermost atom lies at a depth of 0.0 Å for Se, 0.9 Å for Cu and 1.1 Å for B", "hse06_gap_eV": 2.34, "r2scan_rvv10_gap_without_spin_orbit_coupling_eV": 1.66, "spin_orbit_coupling_included": true, "bare_ionisation_energy_eV": 5.45, "bare_electron_affinity_eV": 3.1}, "film": {"formula": "MgS", "space_group": "Fm-3m", "lattice_lengths_A": [5.18, 5.18, 5.18], "face": "(100)", "cells_in_the_ending": 1, "outer_planes_before_relaxing": "MgS, MgS at 2.6 Å", "on_the_relaxed_bare_face": "each element's outermost atom lies at a depth of 0.0 Å for S and 0.2 Å for Mg", "note": "The lattice lengths are the unstrained crystal's, and the bare levels the strained film's.", "hse06_gap_eV": 3.83, "r2scan_rvv10_gap_without_spin_orbit_coupling_eV": 3.46, "spin_orbit_coupling_included": false, "bare_ionisation_energy_eV": 6.0, "bare_electron_affinity_eV": 2.16}, "fit": "8 cells of MgS(100) on 3 of CuBSe₂(110), with [01-1] along [1-10], in 107.9 Å² and 232 atoms; the film is strained by +1.8% and −1.3% in the plane and +0.1% along its normal", "values": {"valence_offset_eV": -1.47, "conduction_offset_eV": 0.02, "work_of_separation_J_per_m2": 0.33, "shortest_distance_across_A": 1.93, "interface_dipole_eV": -0.92, "alignment": "between types I and II, as the two conduction edges are nearly level"}, "standard_errors": {}, "definitions": {"valence_offset_eV": "The film's valence edge less the substrate's.", "conduction_offset_eV": "The film's conduction edge less the substrate's.", "work_of_separation_J_per_m2": "The energy to part the interface into two relaxed slabs, with the film still strained.", "shortest_distance_across_A": "The shortest distance between an atom of the substrate and one of the film.", "interface_dipole_eV": "How far joining raises the film's levels against the substrate's, from where a common vacuum level puts them."}, "search": ["the learned potential PET-MAD, with D3's dispersion, relaxed 32 placings, and has a work of separation of 0.41 J/m² for this one", "CuBSe₂ ends, before relaxing and in one cell of its face, in CuBSe, Se at 0.3 Å, CuBSe at 2.0 Å, Se at 2.2 Å", "MgS ends, before relaxing and in one cell of its face, in MgS, MgS at 2.6 Å"], "other_endings": [], "bonding": "shortest distance across 1.93 Å (S–B, the film's atom first); contacts within 1.17 times their covalent radii and 0.7 Å of both atoms' shortest: S–B 0.9 per nm² at 1.93 Å, S–Cu 1.9 per nm² at 2.41–2.43 Å, Mg–Se 3.7 per nm² at 2.60–2.90 Å", "structure": {"cell_A": [[4.562, 5.899, 0.0], [-13.723, 5.899, 0.0], [0.0, 0.0, 50.4]], "symbols": "Se Cu B Se Se Cu B Se Se Cu B Se Se Cu B Se Se Cu B Se Se Cu B Se Se Cu B Se Se Cu B Se Se Cu B Se Se Cu B Se Se Cu B Se Se Cu B Se Se Cu B Se Se Cu B Se Se Cu B Se Se Cu B Se Se Cu B Se Se Cu B Se Se Cu B Se Se Cu B Se Se Cu B Se Se Cu B Se Se Cu B Se Se Cu B Se Se Cu B Se Se Cu B Se Se Cu B Se Se Cu B Se Se Cu B Se Se Cu B Se Mg S Mg S Mg S Mg S Mg S Mg S Mg S Mg S Mg S Mg S Mg S Mg S Mg S Mg S Mg S Mg S Mg S Mg S Mg S Mg S Mg S Mg S Mg S Mg S Mg S Mg S Mg S Mg S Mg S Mg S Mg S Mg S Mg S Mg S Mg S Mg S Mg S Mg S Mg S Mg S Mg S Mg S Mg S Mg S Mg S Mg S Mg S Mg S Mg S Mg S Mg S Mg S Mg S Mg S Mg S Mg S", "substrate_atoms": 120, "positions_from_the_learned_potential_A": [[-2.4, 6.85, 7.38], [-4.2, 5.71, 8.31], [-2.07, 8.46, 8.38], [-6.31, 9.29, 8.03], [-7.85, 3.62, 9.58], [-1.66, 6.12, 9.54], [-5.27, 8.84, 9.75], [-5.45, 6.77, 9.96], [-6.16, 9.72, 11.45], [-6.83, 2.96, 11.64], [-4.59, 5.89, 11.63], [-2.6, 6.51, 11.77], [-5.64, 6.5, 13.31], [-5.35, 8.85, 13.48], [-1.53, 5.9, 13.48], [-7.71, 3.82, 13.66], [-2.38, 6.77, 15.18], [-4.58, 5.9, 15.35], [-6.86, 2.95, 15.35], [-6.41, 9.45, 15.52], [-7.92, 3.55, 17.04], [-1.53, 5.9, 17.21], [-5.35, 8.85, 17.21], [-5.43, 6.77, 17.39], [-6.2, 9.72, 18.91], [-6.86, 2.95, 19.08], [-4.58, 5.9, 19.08], [-2.59, 6.5, 19.25], [-5.64, 6.51, 20.77], [-5.32, 8.87, 20.96], [-1.55, 5.87, 20.96], [-7.68, 3.82, 21.13], [-2.34, 6.73, 22.68], [-4.59, 5.95, 22.81], [-6.76, 2.92, 22.82], [-6.41, 9.54, 23.0], [-3.32, 9.23, 24.52], [-7.48, 5.64, 24.35], [-5.16, 8.45, 24.1], [-5.5, 6.73, 24.88], [-8.49, 6.85, 7.38], [-10.3, 5.71, 8.31], [-8.16, 8.46, 8.38], [1.32, 3.39, 8.03], [-9.39, 9.52, 9.58], [-7.76, 6.12, 9.54], [-11.36, 8.84, 9.75], [-11.54, 6.77, 9.96], [1.47, 3.82, 11.45], [-8.36, 8.86, 11.64], [-10.68, 5.89, 11.63], [-8.69, 6.51, 11.77], [-11.73, 6.5, 13.31], [2.28, 2.95, 13.48], [-7.63, 5.9, 13.48], [-9.24, 9.72, 13.66], [-8.48, 6.77, 15.18], [-10.68, 5.9, 15.35], [-8.39, 8.85, 15.35], [1.22, 3.55, 15.52], [-9.45, 9.45, 17.04], [-7.63, 5.9, 17.21], [2.28, 2.95, 17.21], [-11.52, 6.77, 17.39], [1.43, 3.82, 18.91], [-8.39, 8.85, 19.08], [-10.68, 5.9, 19.08], [-8.69, 6.5, 19.25], [-11.74, 6.5, 20.76], [-11.41, 8.85, 20.92], [-7.63, 5.9, 20.94], [-9.22, 9.73, 21.1], [-8.5, 6.8, 22.61], [-10.7, 6.04, 22.84], [-8.39, 8.88, 22.82], [1.17, 3.61, 22.9], [-9.56, 9.38, 24.47], [4.23, 5.96, 24.93], [-11.36, 8.49, 24.09], [-11.74, 6.76, 24.82], [-0.87, 0.95, 7.38], [1.89, 5.71, 8.31], [-0.53, 2.56, 8.38], [-4.77, 3.39, 8.03], [-1.76, 3.62, 9.58], [-0.13, 0.22, 9.54], [-3.74, 2.94, 9.75], [0.65, 6.77, 9.96], [-4.63, 3.82, 11.45], [-0.73, 2.96, 11.64], [1.51, 5.89, 11.63], [-1.06, 0.61, 11.77], [0.46, 6.5, 13.31], [-3.81, 2.95, 13.48], [-0.0, 0.0, 13.48], [-1.61, 3.82, 13.66], [-0.85, 0.87, 15.18], [1.51, 5.9, 15.35], [-0.77, 2.95, 15.35], [-4.87, 3.55, 15.52], [-1.83, 3.55, 17.04], [-0.0, 0.0, 17.21], [-3.81, 2.95, 17.21], [0.67, 6.77, 17.39], [-4.66, 3.82, 18.91], [-0.77, 2.95, 19.08], [1.51, 5.9, 19.08], [-1.06, 0.6, 19.25], [0.42, 6.53, 20.73], [-3.88, 2.98, 21.03], [-0.0, 0.0, 20.95], [-1.65, 3.8, 21.1], [-0.84, 0.86, 22.63], [1.54, 5.94, 22.66], [-0.78, 2.92, 22.77], [-4.83, 3.58, 23.12], [-1.75, 3.48, 24.52], [-1.47, 5.85, 24.82], [-3.71, 2.73, 24.82], [0.78, 6.63, 24.74], [-4.15, 5.56, 42.84], [-3.86, 2.98, 43.02], [-3.86, 2.98, 40.41], [-1.29, 3.35, 40.33], [0.99, 6.3, 37.77], [-3.86, 2.98, 37.77], [-3.86, 2.98, 35.18], [-1.87, 8.51, 35.18], [0.99, 6.3, 32.59], [-3.86, 2.98, 32.59], [-3.85, 2.98, 30.13], [0.99, 6.34, 29.85], [1.05, 6.14, 27.28], [-4.06, 3.24, 26.64], [-1.87, 8.51, 42.84], [-1.58, 5.93, 43.02], [-1.58, 5.93, 40.41], [0.99, 6.3, 40.33], [-1.29, 3.35, 37.77], [-1.58, 5.93, 37.77], [-1.58, 5.93, 35.18], [-4.15, 5.56, 35.18], [-1.29, 3.35, 32.59], [-1.58, 5.93, 32.59], [-1.6, 5.93, 29.9], [-1.34, 3.33, 29.82], [-1.17, 3.33, 27.22], [-1.68, 5.99, 27.2], [-7.01, 7.77, 42.84], [-6.72, 5.19, 43.02], [-6.72, 5.19, 40.41], [-4.15, 5.56, 40.33], [-1.87, 8.51, 37.77], [-6.72, 5.19, 37.77], [-6.72, 5.19, 35.18], [-9.29, 4.82, 35.18], [-1.87, 8.51, 32.59], [-6.72, 5.19, 32.59], [-6.72, 5.19, 30.02], [-1.79, 8.49, 29.96], [-1.99, 8.56, 27.39], [-6.8, 5.2, 27.51], [-9.29, 4.82, 42.84], [-4.44, 8.14, 43.02], [-4.44, 8.14, 40.41], [-1.87, 8.51, 40.33], [-4.15, 5.56, 37.77], [-4.44, 8.14, 37.77], [-4.44, 8.14, 35.18], [-7.01, 7.77, 35.18], [-4.15, 5.56, 32.59], [-4.44, 8.14, 32.59], [-4.43, 8.15, 30.07], [-4.13, 5.5, 29.94], [-4.24, 5.74, 27.34], [-4.47, 8.24, 27.62], [-9.87, 9.99, 42.84], [-9.58, 7.4, 43.02], [-9.58, 7.4, 40.41], [-7.01, 7.77, 40.33], [-9.29, 4.82, 37.77], [-9.58, 7.4, 37.77], [-9.58, 7.4, 35.18], [-12.15, 7.03, 35.18], [-9.29, 4.82, 32.59], [-9.58, 7.4, 32.59], [-9.57, 7.41, 30.03], [-9.3, 4.83, 30.12], [-9.32, 4.86, 27.65], [-9.51, 7.38, 27.52], [-12.15, 7.04, 42.84], [-7.3, 10.35, 43.02], [-7.3, 10.35, 40.41], [-9.29, 4.82, 40.33], [-7.01, 7.77, 37.77], [-7.3, 10.35, 37.77], [-7.3, 10.35, 35.18], [-9.87, 9.98, 35.18], [-7.01, 7.77, 32.59], [-7.3, 10.35, 32.59], [-7.3, 10.34, 30.0], [-7.0, 7.77, 30.1], [-7.01, 7.78, 27.61], [-7.27, 10.31, 27.43], [0.99, 6.3, 42.84], [1.28, 3.72, 43.02], [1.28, 3.72, 40.41], [-9.87, 9.98, 40.33], [-12.15, 7.03, 37.77], [1.28, 3.72, 37.77], [1.28, 3.72, 35.18], [-1.29, 3.35, 35.18], [-12.15, 7.03, 32.59], [1.28, 3.72, 32.59], [1.28, 3.71, 29.92], [-12.18, 7.04, 30.01], [-12.05, 7.0, 27.48], [1.33, 3.67, 27.33], [-1.29, 3.35, 42.84], [-1.0, 0.77, 43.02], [-1.0, 0.77, 40.41], [-12.15, 7.03, 40.33], [-9.87, 9.98, 37.77], [-1.0, 0.77, 37.77], [-1.0, 0.77, 35.18], [0.99, 6.3, 35.18], [-9.87, 9.98, 32.59], [-1.0, 0.77, 32.59], [-0.99, 0.75, 29.94], [-9.89, 10.01, 30.01], [-9.79, 9.9, 27.47], [-0.96, 0.71, 27.14]], "relaxed_positions_A": [[-2.4, 6.85, 7.38], [-4.2, 5.71, 8.31], [-2.07, 8.46, 8.38], [-6.31, 9.29, 8.03], [-7.85, 3.62, 9.58], [-1.66, 6.12, 9.54], [-5.27, 8.84, 9.75], [-5.45, 6.77, 9.96], [-6.16, 9.72, 11.45], [-6.83, 2.96, 11.64], [-4.59, 5.89, 11.63], [-2.6, 6.51, 11.77], [-5.64, 6.5, 13.31], [-5.35, 8.85, 13.48], [-1.53, 5.9, 13.48], [-7.71, 3.82, 13.66], [-2.38, 6.77, 15.18], [-4.58, 5.9, 15.35], [-6.86, 2.95, 15.35], [-6.41, 9.45, 15.52], [-7.92, 3.55, 17.04], [-1.53, 5.9, 17.21], [-5.35, 8.85, 17.21], [-5.43, 6.77, 17.39], [-6.2, 9.72, 18.91], [-6.86, 2.95, 19.08], [-4.58, 5.9, 19.08], [-2.59, 6.5, 19.25], [-5.64, 6.51, 20.78], [-5.3, 8.87, 20.93], [-1.54, 5.87, 20.96], [-7.67, 3.81, 21.13], [-2.33, 6.74, 22.68], [-4.6, 5.97, 22.86], [-6.76, 2.93, 22.81], [-6.39, 9.5, 22.98], [-3.32, 9.22, 24.52], [-7.48, 5.64, 24.33], [-5.14, 8.39, 24.07], [-5.5, 6.71, 24.92], [-8.49, 6.85, 7.38], [-10.3, 5.71, 8.31], [-8.16, 8.46, 8.38], [1.32, 3.39, 8.03], [-9.39, 9.52, 9.58], [-7.76, 6.12, 9.54], [-11.36, 8.84, 9.75], [-11.54, 6.77, 9.96], [1.47, 3.82, 11.45], [-8.36, 8.86, 11.64], [-10.68, 5.89, 11.63], [-8.69, 6.51, 11.77], [-11.73, 6.5, 13.31], [2.28, 2.95, 13.48], [-7.63, 5.9, 13.48], [-9.24, 9.72, 13.66], [-8.48, 6.77, 15.18], [-10.68, 5.9, 15.35], [-8.39, 8.85, 15.35], [1.22, 3.55, 15.52], [-9.45, 9.45, 17.04], [-7.63, 5.9, 17.21], [2.28, 2.95, 17.21], [-11.52, 6.77, 17.39], [1.43, 3.82, 18.91], [-8.39, 8.85, 19.08], [-10.68, 5.9, 19.08], [-8.69, 6.5, 19.25], [-11.73, 6.5, 20.77], [-11.4, 8.85, 20.91], [-7.62, 5.89, 20.93], [-9.22, 9.73, 21.1], [-8.5, 6.79, 22.6], [-10.71, 5.99, 22.86], [-8.37, 8.87, 22.8], [1.2, 3.58, 22.91], [-9.53, 9.34, 24.48], [4.28, 5.88, 24.98], [-11.33, 8.43, 24.07], [-11.7, 6.72, 24.86], [-0.87, 0.95, 7.38], [1.89, 5.71, 8.31], [-0.53, 2.56, 8.38], [-4.77, 3.39, 8.03], [-1.76, 3.62, 9.58], [-0.13, 0.22, 9.54], [-3.74, 2.94, 9.75], [0.65, 6.77, 9.96], [-4.63, 3.82, 11.45], [-0.73, 2.96, 11.64], [1.51, 5.89, 11.63], [-1.06, 0.61, 11.77], [0.46, 6.5, 13.31], [-3.81, 2.95, 13.48], [0.0, 0.0, 13.48], [-1.61, 3.82, 13.66], [-0.85, 0.87, 15.18], [1.51, 5.9, 15.35], [-0.77, 2.95, 15.35], [-4.87, 3.55, 15.52], [-1.83, 3.55, 17.04], [0.0, 0.0, 17.21], [-3.81, 2.95, 17.21], [0.67, 6.77, 17.39], [-4.66, 3.82, 18.91], [-0.77, 2.95, 19.08], [1.51, 5.9, 19.08], [-1.06, 0.6, 19.25], [0.43, 6.52, 20.74], [-3.85, 2.97, 21.02], [0.0, 0.01, 20.94], [-1.64, 3.8, 21.11], [-0.82, 0.84, 22.65], [1.56, 5.91, 22.68], [-0.76, 2.9, 22.78], [-4.81, 3.58, 23.12], [-1.74, 3.47, 24.52], [-1.46, 5.84, 24.82], [-3.72, 2.73, 24.81], [0.78, 6.63, 24.74], [-4.15, 5.57, 42.88], [-3.86, 2.98, 43.06], [-3.86, 2.98, 40.45], [-1.29, 3.35, 40.38], [0.99, 6.3, 37.82], [-3.86, 2.98, 37.82], [-3.86, 2.98, 35.22], [-1.87, 8.51, 35.22], [0.99, 6.3, 32.63], [-3.86, 2.98, 32.63], [-3.86, 2.99, 30.16], [0.98, 6.35, 29.88], [1.03, 6.16, 27.29], [-4.07, 3.25, 26.63], [-1.87, 8.52, 42.88], [-1.58, 5.93, 43.06], [-1.58, 5.93, 40.45], [0.99, 6.3, 40.38], [-1.29, 3.35, 37.82], [-1.58, 5.93, 37.82], [-1.58, 5.93, 35.22], [-4.15, 5.56, 35.22], [-1.29, 3.35, 32.63], [-1.58, 5.93, 32.63], [-1.6, 5.93, 29.91], [-1.34, 3.33, 29.86], [-1.18, 3.33, 27.22], [-1.67, 5.99, 27.23], [-7.01, 7.78, 42.88], [-6.72, 5.2, 43.06], [-6.72, 5.2, 40.45], [-4.15, 5.56, 40.38], [-1.87, 8.51, 37.82], [-6.72, 5.2, 37.82], [-6.72, 5.2, 35.22], [-9.29, 4.83, 35.22], [-1.87, 8.51, 32.63], [-6.72, 5.2, 32.63], [-6.73, 5.19, 30.04], [-1.8, 8.5, 30.0], [-1.99, 8.56, 27.39], [-6.8, 5.21, 27.54], [-9.29, 4.83, 42.88], [-4.44, 8.14, 43.06], [-4.44, 8.15, 40.45], [-1.87, 8.51, 40.38], [-4.15, 5.56, 37.82], [-4.44, 8.15, 37.82], [-4.44, 8.15, 35.22], [-7.01, 7.78, 35.22], [-4.15, 5.56, 32.63], [-4.44, 8.15, 32.63], [-4.44, 8.16, 30.09], [-4.13, 5.51, 29.98], [-4.24, 5.74, 27.35], [-4.48, 8.24, 27.64], [-9.87, 9.99, 42.88], [-9.58, 7.41, 43.06], [-9.58, 7.41, 40.45], [-7.01, 7.78, 40.38], [-9.29, 4.83, 37.82], [-9.58, 7.41, 37.82], [-9.58, 7.41, 35.22], [-12.15, 7.04, 35.22], [-9.29, 4.83, 32.63], [-9.58, 7.41, 32.63], [-9.57, 7.41, 30.07], [-9.3, 4.84, 30.15], [-9.32, 4.87, 27.66], [-9.51, 7.39, 27.57], [-12.16, 7.04, 42.88], [-7.3, 10.36, 43.06], [-7.3, 10.36, 40.45], [-9.29, 4.83, 40.38], [-7.01, 7.78, 37.82], [-7.3, 10.36, 37.82], [-7.3, 10.36, 35.22], [-9.87, 9.99, 35.22], [-7.01, 7.78, 32.63], [-7.3, 10.36, 32.63], [-7.3, 10.35, 30.03], [-7.0, 7.78, 30.14], [-7.02, 7.79, 27.63], [-7.28, 10.32, 27.47], [0.99, 6.3, 42.88], [1.28, 3.72, 43.06], [1.28, 3.72, 40.45], [-9.87, 9.99, 40.38], [-12.15, 7.04, 37.82], [1.28, 3.72, 37.82], [1.28, 3.72, 35.22], [-1.29, 3.35, 35.22], [-12.15, 7.04, 32.63], [1.28, 3.72, 32.63], [1.28, 3.71, 29.93], [-12.19, 7.05, 30.05], [-12.05, 7.01, 27.5], [1.33, 3.67, 27.35], [-1.29, 3.35, 42.88], [-1.0, 0.77, 43.06], [-1.0, 0.77, 40.45], [-12.15, 7.04, 40.38], [-9.87, 9.99, 37.82], [-1.0, 0.77, 37.82], [-1.0, 0.77, 35.22], [0.99, 6.3, 35.22], [-9.87, 9.99, 32.63], [-1.0, 0.77, 32.63], [-0.99, 0.76, 29.95], [-9.89, 10.02, 30.05], [-9.81, 9.91, 27.5], [-0.96, 0.71, 27.17]], "largest_force_eV_per_A": 0.032}, "run_times": ["structure search with the learned potential PET-MAD and D3 (232 atoms): 430 s on 16 vCPUs (AMD EPYC).", "r²SCAN+rVV10 potentials and edges of a bulk crystal in our DFT code, 2 runs (2 to 8 atoms): 3 to 9 s each on 16 vCPUs (AMD EPYC).", "HSE06 band edges of a bulk crystal in our DFT code, 2 runs (2 to 8 atoms): 4 to 15 s each on 16 vCPUs (AMD EPYC).", "r²SCAN+rVV10 relaxation of a slab in our DFT code, 3 runs (112 to 232 atoms): 63 to 832 s each on 16 vCPUs (Intel Xeon).", "r²SCAN+rVV10 single point of a slab in our DFT code, 3 runs (112 to 232 atoms): 38 to 531 s each on 16 vCPUs (Intel Xeon)."]}